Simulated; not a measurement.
{"formula": "Ta2Pt3Zn", "space_group": "P4/mmm", "property": "Bader charges", "method": {"name": "r²SCAN, with Bader's analysis of the density", "program": "our DFT code", "known_error": "In our tests on over 100 crystals, our DFT code's and VASP's mean charges of an element differed by 0.01 e in the median, and by about 0.3 e at most, in perchlorates, where our DFT code's match a calculation with all the electrons."}, "notes": ["Sites are numbered by element in the order of the structure's list, and are given only where an element's atoms differ by 0.05 e or more.", "A Bader charge is not an oxidation state: in a salt it's usually smaller, and in an alloy it also counts how the atoms share the space.", "Our own script averages the atoms' charges, and gives any maximum of the density on a bond between two like atoms of a non-metal or metalloid to those atoms.", "Electrons between the atoms, as in an electride, count as an atom's unless the density has a maximum there.", "The values leave out spin–orbit coupling."], "values": {"mean_charges_e": {"Ta": 1.23, "Pt": -1.01, "Zn": 0.57}, "charges_of_unlike_sites_e": {"Pt1": -1.18, "Pt2": -0.93}, "mean_basin_volumes_Å3": {"Ta": 13.2, "Pt": 18.6, "Zn": 10.6}}, "structure": {"cell": {"a": 2.829, "c": 11.601}, "sites": [["Ta", "2g", 0, 0, 0.1755], ["Pt", "1c", 0.5, 0.5, 0], ["Pt", "2h", 0.5, 0.5, 0.3449], ["Zn", "1b", 0, 0, 0.5]], "relaxed_in": "r²SCAN", "starting_structure": "a guess, made by putting other elements into another crystal's structure, and relaxing or resizing it with learned potentials"}, "ground_state": {"method": "r²SCAN", "program": "our DFT code", "energy_above_hull_meV_per_atom": 1, "magnetic_order": "none"}, "run_times": {"this_property": ["Our DFT code, r²SCAN single point with Bader charges (6 atoms, 864 k-points): 18 s on 4 vCPUs (AMD EPYC)."]}}